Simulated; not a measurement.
{"series": "Adsorption of the monoaminosilanes on a free monolayer of MoS₂", "what_changes": "the amino group", "about": "These values are gathered from the members' own records, and the series may have further members that aren't given here. A pair of members is compared in the methods that have both. The methods disagree on it if two put it in opposite orders, each by more than any stated margin, and it's otherwise too close to tell if one is within that margin. Signs are counted likewise. A percentage is null where the mean size is within the margin. Agreement between methods doesn't show that they're right.", "quantities": [{"quantity": "adsorption energy, in eV", "methods_and_checks": ["Plane-wave PAW DFT, with one adsorbate in a periodic slab's cell. A learned potential proposed the poses, r²SCAN+rVV10 relaxed the best, and the other functionals took its lowest structure, which they relaxed again on metals and left as it was elsewhere, so another form may be lower in them. Each value is for the lowest structure found in which the adsorbate stays whole, counted from the clean slab and the free adsorbate, and is negative for binding. A member that reacted in every start, or in effect in its lowest structure, is missing. Reactions weren't searched for and no barrier was calculated, so a member with no remark on a lower product may be only metastable too. Members can also differ in their cell, as each one's coverage shows, and unlike surfaces in their slab's thickness and in how fully they're ended."], "members": [{"member": "SiH3(NMe2)", "note": "0.7 per nm²; no bond to the surface; its class is unchecked against measurements", "r²SCAN+rVV10": -0.45, "rev-vdW-DF2": -0.45, "RPBE-D3": -0.5, "HSE06-D3": -0.64, "ωB97M-V": -0.55}, {"member": "SiH3(NEt2)", "note": "0.7 per nm²; no bond to the surface; its class is unchecked against measurements", "r²SCAN+rVV10": -0.51, "rev-vdW-DF2": -0.5, "RPBE-D3": -0.55, "HSE06-D3": -0.72, "ωB97M-V": -0.63}, {"member": "SiH3(NiPr2)", "note": "0.7 per nm²; no bond to the surface; its class is unchecked against measurements", "r²SCAN+rVV10": -0.53, "rev-vdW-DF2": -0.52, "RPBE-D3": -0.59, "HSE06-D3": -0.74, "ωB97M-V": -0.66}, {"member": "SiH3(NSi2H6)", "note": "0.7 per nm²; no bond to the surface; its class is unchecked against measurements", "r²SCAN+rVV10": -0.45, "rev-vdW-DF2": -0.48, "RPBE-D3": -0.58, "HSE06-D3": -0.8, "ωB97M-V": -0.61}], "agreement": {"margin": 0.05, "all methods": {"on_each_member's_sign": {"agree": 4, "disagree": 0}, "on_each_pair's_order": {"agree": 1, "disagree": 2, "too_close_to_tell": 3}}, "rev-vdW-DF2 against r²SCAN+rVV10": {"on_each_member's_sign": {"agree": 4, "disagree": 0}, "on_each_pair's_order": {"agree": 1, "disagree": 0, "too_close_to_tell": 5}, "mean_difference": -0.0025, "mean_absolute_difference_as_percent_of_the_mean_size": 2.6, "mean_absolute_difference_in_changes_between_members_as_percent_of_their_mean_size": 43.3}, "RPBE-D3 against r²SCAN+rVV10": {"on_each_member's_sign": {"agree": 4, "disagree": 0}, "on_each_pair's_order": {"agree": 1, "disagree": 0, "too_close_to_tell": 5}, "mean_difference": -0.07, "mean_absolute_difference_as_percent_of_the_mean_size": 14.4, "mean_absolute_difference_in_changes_between_members_as_percent_of_their_mean_size": 93.3}, "HSE06-D3 against r²SCAN+rVV10": {"on_each_member's_sign": {"agree": 4, "disagree": 0}, "on_each_pair's_order": {"agree": 2, "disagree": 2, "too_close_to_tell": 2}, "mean_difference": -0.24, "mean_absolute_difference_as_percent_of_the_mean_size": 49.5, "mean_absolute_difference_in_changes_between_members_as_percent_of_their_mean_size": 160.0}, "ωB97M-V against r²SCAN+rVV10": {"on_each_member's_sign": {"agree": 4, "disagree": 0}, "on_each_pair's_order": {"agree": 2, "disagree": 0, "too_close_to_tell": 4}, "mean_difference": -0.128, "mean_absolute_difference_as_percent_of_the_mean_size": 26.3, "mean_absolute_difference_in_changes_between_members_as_percent_of_their_mean_size": 63.3}}}]}